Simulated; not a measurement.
{"series": "added O, on bare NiSi(010), in the setting Pnma, whose b is the shortest axis", "what_changes": "the coverage", "about": "These values are gathered from the members' own records, and the series may have further members that aren't given here. A pair of members is compared in the methods that have both. The methods disagree on it if two put it in opposite orders, each by more than any stated margin, and it's otherwise too close to tell if one is within that margin. Signs are counted likewise. A percentage is null where the mean size is within the margin. Agreement between methods doesn't show that they're right.", "quantities": [{"quantity": "the mean energy of 1/2 O₂(g) → O(surface), in eV", "methods_and_checks": ["r²SCAN+rVV10, on the lowest structures that a search on learned potentials and DFT's relaxations found. A mean or a change counts from the starting surface. RPBE and rev-vdW-DF2 are single points on the r²SCAN+rVV10 structures and lattice, and of those only rev-vdW-DF2 has dispersion. The cell keeps the untreated lattice, so a modified layer can be strained. Energies have no zero-point, thermal or spin–orbit terms, and none is a barrier. These values haven't been checked against measurements. "], "members": [{"member": "0.9 per nm², or 1/4 for each (1×1) cell of the unreconstructed face", "note": "Back bonds broken in the cell: 8. Added atoms that lie beneath a neighbour: 0. Atoms other than H, N, O, S and halogens that lie over 1.2 Å from the starting places that they best match: 1 Ni (up to 2.3 Å) and 1 Si (up to 2.2 Å). New bonds among the surface's own atoms: 1 Ni–Ni, 1 Si–Si and 3 Ni–Si. Its own record lists a doubt.", "r²SCAN+rVV10": -3.77, "RPBE": -3.0, "rev-vdW-DF2": -3.53}, {"member": "3.5 per nm², or 1 for each (1×1) cell of the unreconstructed face", "note": "Back bonds broken in the cell: 4. Added atoms that lie beneath a neighbour: 0. Its own record lists a doubt.", "r²SCAN+rVV10": -3.88, "RPBE": -3.25, "rev-vdW-DF2": -3.73}, {"member": "7.1 per nm², or 2 for each (1×1) cell of the unreconstructed face", "note": "Back bonds broken in the cell: 32. Added atoms that lie beneath a neighbour: 0. Atoms other than H, N, O, S and halogens that lie over 1.2 Å from the starting places that they best match: 9 Ni (up to 2.4 Å) and 8 Si (up to 3.7 Å; 2 lifted by over 1.5 Å, and at most 1.7). With so many moved, another matching of the atoms could give far fewer broken and new bonds. New bonds among the surface's own atoms: 19 Ni–Si, 10 Ni–Ni and 3 Si–Si. These changes count from a shifted, turned or mirrored copy of the starting surface, which is nearer to this structure. Its own record lists a doubt.", "r²SCAN+rVV10": -4.04, "RPBE": -3.32, "rev-vdW-DF2": -3.76}, {"member": "10.6 per nm², or 3 for each (1×1) cell of the unreconstructed face", "note": "Back bonds broken in the cell: 35. Added atoms that lie beneath a neighbour: 0. Atoms other than H, N, O, S and halogens that lie over 1.2 Å from the starting places that they best match: 11 Ni (up to 2.4 Å) and 9 Si (up to 3.9 Å; 2 lifted by over 1.5 Å, and at most 2.2). With so many moved, another matching of the atoms could give far fewer broken and new bonds. New bonds among the surface's own atoms: 23 Ni–Ni, 15 Ni–Si and 1 Si–Si. Its own record lists a doubt.", "r²SCAN+rVV10": -4.09, "RPBE": -3.46, "rev-vdW-DF2": -3.89}, {"member": "14.2 per nm², or 4 for each (1×1) cell of the unreconstructed face", "note": "Back bonds broken in the cell: 45. Added atoms that lie beneath a neighbour: 2. Atoms other than H, N, O, S and halogens that lie over 1.2 Å from the starting places that they best match: 10 Ni (up to 2.2 Å) and 8 Si (up to 3.6 Å; 5 lifted by over 1.5 Å, and at most 2.3). With so many moved, another matching of the atoms could give far fewer broken and new bonds. New bonds among the surface's own atoms: 17 Ni–Ni, 22 Ni–Si and 2 Si–Si. Its own record lists a doubt.", "r²SCAN+rVV10": -4.12, "RPBE": -3.47, "rev-vdW-DF2": -3.91}, {"member": "21.3 per nm², or 6 for each (1×1) cell of the unreconstructed face", "note": "Back bonds broken in the cell: 85. Added atoms that lie beneath a neighbour: 12. Atoms other than H, N, O, S and halogens that lie over 1.2 Å from the starting places that they best match: 10 Ni (up to 3.9 Å) and 20 Si (up to 3.1 Å; 17 lifted by over 1.5 Å, and at most 2.5). With so many moved, another matching of the atoms could give far fewer broken and new bonds. New bonds among the surface's own atoms: 27 Ni–Ni and 26 Ni–Si. Its own record lists a doubt.", "r²SCAN+rVV10": -4.03, "RPBE": -3.4, "rev-vdW-DF2": -3.83}, {"member": "28.3 per nm², or 8 for each (1×1) cell of the unreconstructed face", "note": "Back bonds broken in the cell: 101. Added atoms that lie beneath a neighbour: 18. Atoms other than H, N, O, S and halogens that lie over 1.2 Å from the starting places that they best match: 13 Ni (up to 3.5 Å) and 20 Si (up to 5.0 Å; 16 lifted by over 1.5 Å, and at most 4.9). With so many moved, another matching of the atoms could give far fewer broken and new bonds. New bonds among the surface's own atoms: 27 Ni–Ni and 26 Ni–Si. Its own record lists a doubt.", "r²SCAN+rVV10": -4.01, "RPBE": -3.37, "rev-vdW-DF2": -3.8}], "agreement": {"margin": 0.03, "all methods": {"on_each_member's_sign": {"agree": 7, "disagree": 0}, "on_each_pair's_order": {"agree": 16, "disagree": 0, "too_close_to_tell": 5}}, "RPBE against r²SCAN+rVV10": {"on_each_member's_sign": {"agree": 7, "disagree": 0}, "on_each_pair's_order": {"agree": 17, "disagree": 0, "too_close_to_tell": 4}, "mean_difference": 0.667, "mean_absolute_difference_as_percent_of_the_mean_size": 16.7, "mean_absolute_difference_in_changes_between_members_as_percent_of_their_mean_size": 41.3}, "rev-vdW-DF2 against r²SCAN+rVV10": {"on_each_member's_sign": {"agree": 7, "disagree": 0}, "on_each_pair's_order": {"agree": 16, "disagree": 0, "too_close_to_tell": 5}, "mean_difference": 0.213, "mean_absolute_difference_as_percent_of_the_mean_size": 5.3, "mean_absolute_difference_in_changes_between_members_as_percent_of_their_mean_size": 32.0}}}, {"quantity": "the change of the work function, in eV", "methods_and_checks": ["r²SCAN+rVV10, on the lowest structures that a search on learned potentials and DFT's relaxations found. A mean or a change counts from the starting surface. RPBE and rev-vdW-DF2 are single points on the r²SCAN+rVV10 structures and lattice, and of those only rev-vdW-DF2 has dispersion. The cell keeps the untreated lattice, so a modified layer can be strained. Energies have no zero-point, thermal or spin–orbit terms, and none is a barrier. These values haven't been checked against measurements. A rebuilt layer's shift of levels depends on the structure that its search ended in, which all the methods share. In 76 such layers a second search moved it by a mean 22% (0.24 eV) in r²SCAN+rVV10, and by up to 2 eV, with a change of sign. It moved 78 plain overlayers' shifts by a mean 4%, and seven of those by 0.05 to 0.5 eV."], "members": [{"member": "0.9 per nm², or 1/4 for each (1×1) cell of the unreconstructed face", "note": "Its own record lists a doubt.", "r²SCAN+rVV10": 0.2, "RPBE": 0.19, "rev-vdW-DF2": 0.19}, {"member": "3.5 per nm², or 1 for each (1×1) cell of the unreconstructed face", "note": "Its own record lists a doubt.", "r²SCAN+rVV10": 0.39, "RPBE": 0.38, "rev-vdW-DF2": 0.41}, {"member": "7.1 per nm², or 2 for each (1×1) cell of the unreconstructed face", "note": "Its own record lists a doubt.", "r²SCAN+rVV10": 0.71, "RPBE": 0.69, "rev-vdW-DF2": 0.7}, {"member": "10.6 per nm², or 3 for each (1×1) cell of the unreconstructed face", "note": "Its own record lists a doubt.", "r²SCAN+rVV10": 1.17, "RPBE": 1.12, "rev-vdW-DF2": 1.14}, {"member": "14.2 per nm², or 4 for each (1×1) cell of the unreconstructed face", "note": "Its own record lists a doubt.", "r²SCAN+rVV10": 0.79, "RPBE": 0.76, "rev-vdW-DF2": 0.8}, {"member": "21.3 per nm², or 6 for each (1×1) cell of the unreconstructed face", "note": "Its own record lists a doubt.", "r²SCAN+rVV10": 0.71, "RPBE": 0.68, "rev-vdW-DF2": 0.7}, {"member": "28.3 per nm², or 8 for each (1×1) cell of the unreconstructed face", "note": "Its own record lists a doubt.", "r²SCAN+rVV10": -0.14, "RPBE": -0.12, "rev-vdW-DF2": -0.07}], "agreement": {"margin": 0.03, "all methods": {"on_each_member's_sign": {"agree": 7, "disagree": 0}, "on_each_pair's_order": {"agree": 20, "disagree": 0, "too_close_to_tell": 1}}, "RPBE against r²SCAN+rVV10": {"on_each_member's_sign": {"agree": 7, "disagree": 0}, "on_each_pair's_order": {"agree": 20, "disagree": 0, "too_close_to_tell": 1}, "mean_difference": -0.0186, "mean_absolute_difference_as_percent_of_the_mean_size": 4.1, "mean_absolute_difference_in_changes_between_members_as_percent_of_their_mean_size": 5.0}, "rev-vdW-DF2 against r²SCAN+rVV10": {"on_each_member's_sign": {"agree": 7, "disagree": 0}, "on_each_pair's_order": {"agree": 20, "disagree": 0, "too_close_to_tell": 1}, "mean_difference": 0.00571, "mean_absolute_difference_as_percent_of_the_mean_size": 3.9, "mean_absolute_difference_in_changes_between_members_as_percent_of_their_mean_size": 7.0}}}, {"quantity": "the energy to take off NiO(g), in eV", "methods_and_checks": ["r²SCAN+rVV10. Each value is one local removal from the lowest structure that a search found, with ligands from within 5 Å. What stays behind was only relaxed, so a value is an upper bound, and can jump by several eV between members with the atom that was within reach and how well its hole heals. All the methods share those structures, so their agreement doesn't make such a jump a trend in etching. None has been checked against a measurement. RPBE and rev-vdW-DF2 are single points on the r²SCAN+rVV10 structures and lattice, and of those only rev-vdW-DF2 has dispersion. The cell keeps the untreated lattice, so a modified layer can be strained. Energies have no zero-point, thermal or spin–orbit terms, and none is a barrier."], "members": [{"member": "0.9 per nm², or 1/4 for each (1×1) cell of the unreconstructed face", "note": "Bonds cut: 4 Ni–Si and 2 Si–O. It had none of its 1 ligand, and took 1 from other atoms. Its own record lists a doubt.", "r²SCAN+rVV10": 7.83, "RPBE": 6.4, "rev-vdW-DF2": 7.36}, {"member": "3.5 per nm², or 1 for each (1×1) cell of the unreconstructed face", "note": "Bonds cut: 4 Ni–Si and 2 Si–O. It had none of its 1 ligand, and took 1 from other atoms. Its own record lists a doubt.", "r²SCAN+rVV10": 8.41, "RPBE": 6.96, "rev-vdW-DF2": 7.86}, {"member": "7.1 per nm², or 2 for each (1×1) cell of the unreconstructed face", "note": "Bonds cut: 4 Ni–Si and 2 Si–O. It had none of its 1 ligand, and took 1 from other atoms. Its own record lists a doubt.", "r²SCAN+rVV10": 8.75, "RPBE": 7.15, "rev-vdW-DF2": 8.08}, {"member": "10.6 per nm², or 3 for each (1×1) cell of the unreconstructed face", "note": "Bonds cut: 3 Ni–Ni, 4 Ni–Si and 2 Si–O. It had none of its 1 ligand, and took 1 from other atoms. Its own record lists a doubt.", "r²SCAN+rVV10": 8.62, "RPBE": 6.98, "rev-vdW-DF2": 7.98}, {"member": "14.2 per nm², or 4 for each (1×1) cell of the unreconstructed face", "note": "Bonds cut: 3 Ni–Si, 1 Ni–Ni and 2 Si–O. It had none of its 1 ligand, and took 1 from other atoms. Its own record lists a doubt.", "r²SCAN+rVV10": 8.16, "RPBE": 6.54, "rev-vdW-DF2": 7.64}, {"member": "21.3 per nm², or 6 for each (1×1) cell of the unreconstructed face", "note": "Bonds cut: 4 Ni–Si, 2 Ni–Ni and 2 Si–O. It had none of its 1 ligand, and took 1 from other atoms. Its own record lists a doubt.", "r²SCAN+rVV10": 9.1, "RPBE": 7.23, "rev-vdW-DF2": 8.46}, {"member": "28.3 per nm², or 8 for each (1×1) cell of the unreconstructed face", "note": "Bonds cut: 6 Ni–Ni, 3 Ni–Si, 1 Si–O and 2 Ni–O. It had none of its 1 ligand, and took 1 from other atoms. Its own record lists a doubt.", "r²SCAN+rVV10": 7.71, "RPBE": 6.4, "rev-vdW-DF2": 7.21}], "agreement": {"margin": 0.03, "all methods": {"on_each_member's_sign": {"agree": 7, "disagree": 0}, "on_each_pair's_order": {"agree": 19, "disagree": 0, "too_close_to_tell": 2}}, "RPBE against r²SCAN+rVV10": {"on_each_member's_sign": {"agree": 7, "disagree": 0}, "on_each_pair's_order": {"agree": 19, "disagree": 0, "too_close_to_tell": 2}, "mean_difference": -1.56, "mean_absolute_difference_as_percent_of_the_mean_size": 18.6, "mean_absolute_difference_in_changes_between_members_as_percent_of_their_mean_size": 35.1}, "rev-vdW-DF2 against r²SCAN+rVV10": {"on_each_member's_sign": {"agree": 7, "disagree": 0}, "on_each_pair's_order": {"agree": 21, "disagree": 0}, "mean_difference": -0.57, "mean_absolute_difference_as_percent_of_the_mean_size": 6.8, "mean_absolute_difference_in_changes_between_members_as_percent_of_their_mean_size": 15.5}}}, {"quantity": "the energy to take off SiO(g), in eV", "methods_and_checks": ["r²SCAN+rVV10. Each value is one local removal from the lowest structure that a search found, with ligands from within 5 Å. What stays behind was only relaxed, so a value is an upper bound, and can jump by several eV between members with the atom that was within reach and how well its hole heals. All the methods share those structures, so their agreement doesn't make such a jump a trend in etching. None has been checked against a measurement. RPBE and rev-vdW-DF2 are single points on the r²SCAN+rVV10 structures and lattice, and of those only rev-vdW-DF2 has dispersion. The cell keeps the untreated lattice, so a modified layer can be strained. Energies have no zero-point, thermal or spin–orbit terms, and none is a barrier."], "members": [{"member": "0.9 per nm², or 1/4 for each (1×1) cell of the unreconstructed face", "note": "Bonds cut: 3 Ni–Si, 1 Si–Si and 2 Si–O. It had none of its 1 ligand, and took 1 from other atoms. Its own record lists a doubt.", "r²SCAN+rVV10": 4.33, "RPBE": 3.11, "rev-vdW-DF2": 3.75}, {"member": "3.5 per nm², or 1 for each (1×1) cell of the unreconstructed face", "note": "Bonds cut: 4 Ni–Si and 1 Si–O. It had 1 of its 1 ligand already. Its own record lists a doubt.", "r²SCAN+rVV10": 4.68, "RPBE": 3.45, "rev-vdW-DF2": 4.12}, {"member": "7.1 per nm², or 2 for each (1×1) cell of the unreconstructed face", "note": "Bonds cut: 3 Ni–Si, 1 Si–Si and 1 Si–O. It had 1 of its 1 ligand already. Its own record lists a doubt.", "r²SCAN+rVV10": 4.76, "RPBE": 3.33, "rev-vdW-DF2": 4.0}, {"member": "10.6 per nm², or 3 for each (1×1) cell of the unreconstructed face", "note": "Bonds cut: 3 Ni–Si, 1 Si–Si and 1 Si–O. It had 1 of its 1 ligand already. Its own record lists a doubt.", "r²SCAN+rVV10": 4.78, "RPBE": 3.45, "rev-vdW-DF2": 4.1}, {"member": "14.2 per nm², or 4 for each (1×1) cell of the unreconstructed face", "note": "Bonds cut: 7 Ni–Si, 1 Si–Si and 2 Si–O. It had none of its 1 ligand, and took 1 from other atoms. Its own record lists a doubt.", "r²SCAN+rVV10": 5.35, "RPBE": 3.82, "rev-vdW-DF2": 4.65}, {"member": "21.3 per nm², or 6 for each (1×1) cell of the unreconstructed face", "note": "Bonds cut: 2 Ni–Si and 2 Si–O. It had 1 of its 1 ligand already. Its own record lists a doubt.", "r²SCAN+rVV10": 7.61, "RPBE": 5.93, "rev-vdW-DF2": 6.74}, {"member": "28.3 per nm², or 8 for each (1×1) cell of the unreconstructed face", "note": "Bonds cut: 4 Si–O. It had 1 of its 1 ligand already. Its own record lists a doubt.", "r²SCAN+rVV10": 6.96, "RPBE": 5.07, "rev-vdW-DF2": 6.07}], "agreement": {"margin": 0.03, "all methods": {"on_each_member's_sign": {"agree": 7, "disagree": 0}, "on_each_pair's_order": {"agree": 18, "disagree": 1, "too_close_to_tell": 2}}, "RPBE against r²SCAN+rVV10": {"on_each_member's_sign": {"agree": 7, "disagree": 0}, "on_each_pair's_order": {"agree": 18, "disagree": 1, "too_close_to_tell": 2}, "mean_difference": -1.47, "mean_absolute_difference_as_percent_of_the_mean_size": 26.8, "mean_absolute_difference_in_changes_between_members_as_percent_of_their_mean_size": 20.7}, "rev-vdW-DF2 against r²SCAN+rVV10": {"on_each_member's_sign": {"agree": 7, "disagree": 0}, "on_each_pair's_order": {"agree": 18, "disagree": 1, "too_close_to_tell": 2}, "mean_difference": -0.72, "mean_absolute_difference_as_percent_of_the_mean_size": 13.1, "mean_absolute_difference_in_changes_between_members_as_percent_of_their_mean_size": 11.0}}}, {"quantity": "the energy to take off Ni(g), in eV", "methods_and_checks": ["r²SCAN+rVV10. Each value is one local removal from the lowest structure that a search found, with ligands from within 5 Å. What stays behind was only relaxed, so a value is an upper bound, and can jump by several eV between members with the atom that was within reach and how well its hole heals. All the methods share those structures, so their agreement doesn't make such a jump a trend in etching. None has been checked against a measurement. RPBE and rev-vdW-DF2 are single points on the r²SCAN+rVV10 structures and lattice, and of those only rev-vdW-DF2 has dispersion. The cell keeps the untreated lattice, so a modified layer can be strained. Energies have no zero-point, thermal or spin–orbit terms, and none is a barrier."], "members": [{"member": "14.2 per nm², or 4 for each (1×1) cell of the unreconstructed face", "note": "Bonds cut: 1 Ni–Ni, 3 Ni–Si and 1 Ni–O. Its own record lists a doubt.", "r²SCAN+rVV10": 5.71, "RPBE": 4.79, "rev-vdW-DF2": 5.65}, {"member": "28.3 per nm², or 8 for each (1×1) cell of the unreconstructed face", "note": "Bonds cut: 6 Ni–Ni and 3 Ni–Si. Its own record lists a doubt.", "r²SCAN+rVV10": 4.94, "RPBE": 4.1, "rev-vdW-DF2": 5.0}], "agreement": {"margin": 0.03, "all methods": {"on_each_member's_sign": {"agree": 2, "disagree": 0}, "on_each_pair's_order": {"agree": 1, "disagree": 0}}, "RPBE against r²SCAN+rVV10": {"on_each_member's_sign": {"agree": 2, "disagree": 0}, "on_each_pair's_order": {"agree": 1, "disagree": 0}, "mean_difference": -0.88, "mean_absolute_difference_as_percent_of_the_mean_size": 16.5, "mean_absolute_difference_in_changes_between_members_as_percent_of_their_mean_size": 10.4}, "rev-vdW-DF2 against r²SCAN+rVV10": {"on_each_member's_sign": {"agree": 2, "disagree": 0}, "on_each_pair's_order": {"agree": 1, "disagree": 0}, "mean_difference": 0.0, "mean_absolute_difference_as_percent_of_the_mean_size": 1.1, "mean_absolute_difference_in_changes_between_members_as_percent_of_their_mean_size": 15.6}}}]}